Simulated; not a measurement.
{"formula": "BaV2P2", "space_group": "I4/mmm", "property": "magnetic ground state among collinear orders", "method": {"name": "r²SCAN", "program": "dft", "known_error": "On metals of V to Ni other than oxides and halides in our tests, it told rightly whether a magnet has a net moment or is an antiferromagnet in 82 of 96, made strong magnets' net moments 14% too large on average, and gave moments to 13 of 22 that have no magnetic order. Its competing phases and elements may have used any of our builds. Put on one zero, their energies agreed within 0.13 meV per atom in nine of ten, but about one magnetic run in fifty ended in another state."}, "notes": ["The moments are spins alone, and a site's is that within a sphere whose radius is about 0.4 of its atom's shortest bond.", "Plain r²SCAN's moments in the antiferromagnetic metals that we tested were about right where the measured ones are large, but 1 to 2 μB too high where those are about 2 μB or less. Plain r²SCAN also gives moments, small or large, to many metals that have no magnetic order."], "caution": "Some of these results are doubtful; see the notes after them.", "structure": {"cell": {"a": 3.85, "c": 13.638}, "sites": [["Ba", "2a", 0, 0, 0], ["V", "4d", 0, 0.5, 0.25], ["P", "4e", 0, 0, 0.3558]], "relaxed_in": "r²SCAN", "starting_structure": "a guess, made by putting other elements into another crystal's structure, and relaxing or resizing it with learned potentials"}, "values": {"magnetic_order": "antiferromagnetic", "kind_of_order_is_decided_in_this_method": true, "net_moment_μB_per_formula_unit": 0.0, "site_moments_μB": {"V": [0.96, -0.96]}, "list_of_orders": [{"order": "the ground state's order (spins opposed in half of the V–V pairs at 2.70 Å, all at 3.81 Å and all at 6.79 Å)", "energy_meV_per_magnetic_atom": -65}, {"order": "spins opposed in half of the V–V pairs at 2.70 Å, all at 3.81 Å and half at 6.79 Å", "energy_meV_per_magnetic_atom": -60}, {"order": "spins opposed in half of the V–V pairs at 2.70 Å, all at 3.81 Å and none at 6.79 Å", "energy_meV_per_magnetic_atom": -56}, {"order": "spins opposed in all of the V–V pairs at 2.70 Å, none at 3.81 Å and all at 6.79 Å", "energy_meV_per_magnetic_atom": -42}, {"order": "no moments", "energy_meV_per_magnetic_atom": 0}]}, "ground_state": {"method": "r²SCAN", "program": "dft", "energy_above_hull_meV_per_atom": 25}, "notes_on_the_results": {"notes": ["By their coarse meshes of k-points, the list's energies can be several meV off.", "Spins are opposed in half of the V–V pairs at 2.72 Å and in all at 3.85 Å. Only some starts reach its moments, and DFT often gives such a metal moments that the real one lacks, so this one's may not be real.", "This is the lowest state found from 11 collinear starts. The list's distances and energies, per V, are from rougher runs with fewer k-points, on the structure relaxed from parallel spins. With the two compared states relaxed and with the full k-points, this state lies 72 meV per V below the state without moments. The list leaves out further states, from −38 up.", "In its magnetic order, a distortion strains the crystal by up to 0.3%, which is averaged out in the structure that is given."]}}